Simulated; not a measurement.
{"formula": "La3BiSn4O14", "space_group": "R-3m", "property": "band gap", "method": {"name": "HSE06, without phonons or spin–orbit coupling, but for the values that name the coupling", "program": "dft"}, "notes": ["HSE06's band edges were sought on its k-mesh, at points where the ground state's bands lie at or near their edges, and where its own levels pointed to a narrower gap. So a place that symmetry doesn't fix is usually taken from those bands, and is only rough.", "The change that spin–orbit coupling makes to the gap is from HSE06 made self-consistent with it.", "Coordinates of k are in the reciprocal axes of the conventional cell."], "values": {"band_gap_eV": 4.54, "gap_type": "indirect", "valence_top_at": "near k = (0.2, 0.48, 0.59)", "conduction_bottom_at": "Γ", "least_direct_gap_eV": 4.7, "least_direct_gap_at": "Γ", "band_gap_with_spin_orbit_eV": 4.49, "gap_type_with_spin_orbit": "indirect, but nearly direct", "least_direct_gap_with_spin_orbit_eV": 4.51}, "structure": {"cell": {"a": 7.58, "c": 18.472}, "sites": [["La", "9d", 0.5, 0, 0.5], ["Bi", "3a", 0, 0, 0], ["Sn", "3b", 0, 0, 0.5], ["Sn", "9e", 0.5, 0, 0], ["O", "6c", 0, 0, 0.1237], ["O", "18h", 0.1369, 0.8631, 0.4435], ["O", "18h", 0.1366, 0.8634, 0.6931]], "relaxed_in": "r²SCAN", "starting_structure": "a guess, made by putting other elements into another crystal's structure, and relaxing or resizing it with learned potentials"}, "ground_state": {"method": "r²SCAN", "program": "dft", "energy_above_hull_meV_per_atom": 2, "band_gap_eV": 3.8, "band_gap_with_spin_orbit_eV": 3.77, "magnetic_order": "none"}, "notes_on_the_results": {"on_the_method": {"known_error": "In our tests on crystals other than halides to which it gave 4 to 6 eV, HSE06 missed 14 measured band gaps by 0.4 eV on average, nearly always too narrow, and 28 edges of absorption by as much, either way."}}, "run_times": {"this_property": ["HSE06 single point with band energies, 2 runs (22 atoms, 16 k-points): 22 s (bands at 3 k-points) and 39 s (bands at 2 k-points) on 16 vCPUs (AMD EPYC).", "HSE06+SOC single point with band energies (22 atoms, 16 k-points, bands at 2 k-points): 2.3 min on 32 vCPUs (AMD EPYC).", "Together these used 89 vCPU-minutes."]}}